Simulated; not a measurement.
{"film": "amorphous InGaZnO₄ of low density (5.24 g/cm³)", "defect": "one added F", "series": "Added F atoms in amorphous InGaZnO₄ of low density (5.24 g/cm³), from site to site", "method": "Plane-wave PAW DFT in our DFT code, at the one k-point (¼, ¼, ¼) and at the film's own fixed lattice. r²SCAN found the structures, with the middle of a smooth cutoff at 330 eV in the searches and then at 540 eV. HSE06, DD-PBE0 and HISS are single points at those structures, at 510 eV. DD-PBE0 has 1/ε∞ = 0.307 of exact exchange, by the film's calculated ε∞, and HISS is a double range-separated hybrid. An even number of electrons was relaxed without spin, and then tested for a lower magnetic state in r²SCAN, but not in the hybrids. \"HSE06, relaxed\" is no single point, but has each structure converged again in HSE06. At each charge DFT relaxed starting structures about the site. Where a first round of those gave a form of the wanted sort, with an even number of electrons, a learned potential proposed more. The lowest form of that sort was taken, which needn't be the lowest in the cell. Where hops were searched, it then settled, step by step, into any lower minimum that it reaches with its charge kept, either over less than 0.2 eV or, if that minimum is no hop away, by a way no higher than its lowest hop. The film wasn't annealed about it. Only the ion F⁻ was searched, between the film's atoms or in the place of an O that it pushes out. The first starts lay within about 3.5 Å of the chosen O, and were followed wherever they relaxed to. A hop moves the defect by over 1.5 Å, or changes which anions are bonded to each other. It keeps its charge all the way, and in r²SCAN has a barrier back of at least 0.15 eV. Ways on which the charge leaves for a band weren't aimed at, and don't count. A move of under 2.5 Å counts only if the ion both loses a metal and gains one. Changing places with an O was hardly searched. A hop may only cross the void that it's in, and leaving that can take several times as much, so the lowest doesn't show how mobile it is. A hop's barrier is r²SCAN's highest saddle over the start, with no zero-point energy or correction for images. Where it has several, those within 0.1 eV of that one were tested too, and some lower ones, as where its prefactor is large. Its rate adds the waiting time over any of them that lengthens the wait by a quarter or more in some method. An untested one may still be the slowest. A rate is along that one way, and counts no time in any minimum but the start. A hop's end may fall further. A single hop may be undone, so these aren't the activation energies of diffusion. Climbing-image nudged elastic bands (NEBs) ran towards the likeliest neighbouring minima. A saddle was sought at each hump, and any that converged was relaxed down both sides, until saddles, or NEBs with no hump, joined the two ends, or a few rounds had run. The lowest hops found are given, with each sort of end in turn. Rates are from harmonic transition-state theory with quantum modes and no thermal expansion, times Skodje and Truhlar's tunnelling factor for a parabolic barrier. A prefactor is one saddle's rate divided by exp(−barrier/kT), so it includes the zero-point energy, which the barrier leaves out. Every method's rate has r²SCAN's prefactor, in which any other mode within 15 cm⁻¹ of zero counts as 15. The modes are the whole cell's, at the lower cutoff. Structures and charges are r²SCAN's. A way that was still unjoined after a few rounds of NEBs was dropped, unless those put it under every joined hop, in which case more were run. In, Ga and Zn count as bonded to O, F or N within 2.65, 2.35 and 2.5 Å, and to Cl within 0.35 more. Two anions are bonded within 2.1 Å, or 2.3 with Cl. A metal's count of O leaves out an added O₂. Its bond to O is broken or made if it passes that length by 0.15 Å on both sides.", "film's_making": "The film is modelled by 8 cubic, periodic and stoichiometric cells of 168 atoms, with no surface and no hydrogen of their own. A learned potential cooled each from a melt, at 10 K/ps from 1,900 to 700 K, in a swollen box that it then released, which left it less dense, with wider voids. r²SCAN relaxed the cells to zero pressure, though a cube keeps a shear stress of about 1 GPa, and aged them: it put a vacancy (neutral, and +2) or a proton at each O, or a hydride beside each metal atom, relaxed, undid that and relaxed again, and kept any form that was over 0.04 eV lower with no O–O or metal–metal bond. A wider search can still find lower ones. A sputtered or ALD film isn't made so, and its structure may differ.", "known_errors": "At 14 sites of seven such defects in two compositions, r²SCAN's search was repeated with about twice the starts and paths. Two, of F and Cl in an O's place, found lower starts and hadn't ended. Of the others' 14 lowest barriers, eight stayed within 0.05 eV, and six fell, by 3 to 23%, so a lower hop is often missed. Converged again in cells four times as large, in r²SCAN at the lower cutoff, 13 barriers moved by 0.06 eV (root mean square; 4% of their mean), and one of them by about 20%. Another, which moves 26 atoms, didn't converge there. At the same structures, 94 r²SCAN barriers, none of them O₂'s, differed in VASP by 0.05 eV (root mean square; 4% of their mean), and the oxide ion's by 9%. Against the RPA at the same structures, 131 barriers of F, Cl, N₂ and the oxide ion differed by 8% in r²SCAN, 4% in HSE06, 5% in DD-PBE0 and 14% in HISS (root mean squares, over their mean of 1.3 eV). These defects' prefactors weren't tested, and nor was the harmonic approximation.", "lab_check": "We know of no measured barrier or rate that is surely this defect's, so these values are unchecked.", "cell": {"atoms": "In24 Ga24 Zn24 O96", "side_Å": 13.5, "film's_density_g/cm³": 5.24}, "site": "cell 4, site 93, an O that was chosen at random, apart from its cell's others", "charges": [{"charge": "−1", "start": {"it_is": "a fluoride ion", "its_anions": [{"atom": "F", "its_metals_(and_how_many_O_each_has)": "Zn at 2.00 Å (3 O), Zn at 2.03 Å (3 O)", "Bader_charge_e": -0.78}]}, "search": "21 relaxations at neighbouring places, 24 NEBs and 26 saddles, some of which may be the same", "hops": [{"hop": "F moves to another place", "its_move_Å": 1.57, "its_metals": {"kept": "Zn", "lost": "Zn", "gained": "Zn"}, "saddles_on_the_way": 2, "film's_change": {"furthest_move": "F by 1.57 Å", "move_over_0.5_Å": "1 F, 2 Zn, 2 O and 1 Ga", "bonds_broken": "1 Ga–O and 1 Zn–O", "bonds_made": "1 Ga–O"}, "saddle": {"its_unstable_mode_moves_most": "F", "its_anions": [{"atom": "F", "its_metals_(and_how_many_O_each_has)": "Zn at 1.94 Å (3 O)", "Bader_charge_e": -0.8}], "atoms_within_3.5_Å_of_the_moving_F_xyz": "F 0.00 0.00 0.00; Zn 0.62 -0.33 -1.81; Zn -0.82 2.40 1.27; O 1.30 1.50 -2.31; O -0.92 -1.05 -2.74; Zn -1.48 -2.40 1.27", "imaginary_wavenumber_cm⁻¹": 94}, "end": {"it_is": "a fluoride ion", "its_anions": [{"atom": "F", "its_metals_(and_how_many_O_each_has)": "Zn at 1.98 Å (3 O), Zn at 2.16 Å (3 O)", "Bader_charge_e": -0.79}]}, "end_over_the_start_eV": {"r²SCAN": 0.3, "HSE06": 0.31, "DD-PBE0": 0.37, "HISS": 0.43, "HSE06, relaxed": 0.31}, "barrier_eV": {"r²SCAN": 0.56, "HSE06": 0.55, "DD-PBE0": 0.62, "HISS": 0.67, "HSE06, relaxed": 0.56}, "barrier's_range_across_methods": {"eV": 0.12, "percent_of_their_mean": 20}, "zero-point_change_eV": -0.05, "rates": {"100 °C": {"prefactor_THz": 17.0, "log10_of_the_rate_per_second": {"r²SCAN": 5.6, "HSE06": 5.8, "DD-PBE0": 4.9, "HISS": 4.2, "HSE06, relaxed": 5.7}, "range_in_decades": 1.6}, "250 °C": {"prefactor_THz": 14.0, "log10_of_the_rate_per_second": {"r²SCAN": 7.7, "HSE06": 7.8, "DD-PBE0": 7.2, "HISS": 6.7, "HSE06, relaxed": 7.8}, "range_in_decades": 1.1}, "400 °C": {"prefactor_THz": 13.0, "log10_of_the_rate_per_second": {"r²SCAN": 8.9, "HSE06": 9.0, "DD-PBE0": 8.5, "HISS": 8.1, "HSE06, relaxed": 8.9}, "range_in_decades": 0.9}}}, {"hop": "F moves to another place", "its_move_Å": 3.54, "its_metals": {"kept": "none", "lost": "Zn2", "gained": "InGa"}, "saddles_on_the_way": 1, "film's_change": {"furthest_move": "F by 3.54 Å", "move_over_0.5_Å": "1 F and 2 Zn"}, "saddle": {"its_unstable_mode_moves_most": "F", "its_anions": [{"atom": "F", "its_metals_(and_how_many_O_each_has)": "Zn at 1.91 Å (3 O)", "Bader_charge_e": -0.79}], "atoms_within_3.5_Å_of_the_moving_F_xyz": "F 0.00 0.00 0.00; Zn 0.98 -1.10 -1.22; O 1.84 0.65 -1.77; Ga 0.29 1.53 -2.22; O -0.62 -1.96 -1.91; Ga -1.98 -0.79 -2.02; O -1.48 0.96 -2.46; O -2.97 -0.46 -0.53; Zn -0.90 2.03 2.69", "imaginary_wavenumber_cm⁻¹": 103}, "end": {"it_is": "a fluoride ion", "its_anions": [{"atom": "F", "its_metals_(and_how_many_O_each_has)": "Ga at 1.96 Å (4 O), In at 2.17 Å (5 O)", "Bader_charge_e": -0.78}]}, "end_over_the_start_eV": {"r²SCAN": 0.17, "HSE06": 0.26, "DD-PBE0": 0.2, "HISS": 0.11, "HSE06, relaxed": 0.26}, "barrier_eV": {"r²SCAN": 0.91, "HSE06": 0.93, "DD-PBE0": 0.9, "HISS": 0.87, "HSE06, relaxed": 0.93}, "barrier's_range_across_methods": {"eV": 0.06, "percent_of_their_mean": 6}, "zero-point_change_eV": 0.02, "rates": {"100 °C": {"prefactor_THz": 4.4, "log10_of_the_rate_per_second": {"r²SCAN": 0.4, "HSE06": 0.1, "DD-PBE0": 0.5, "HISS": 0.9, "HSE06, relaxed": 0.1}, "range_in_decades": 0.8}, "250 °C": {"prefactor_THz": 5.2, "log10_of_the_rate_per_second": {"r²SCAN": 4.0, "HSE06": 3.8, "DD-PBE0": 4.0, "HISS": 4.4, "HSE06, relaxed": 3.8}, "range_in_decades": 0.6}, "400 °C": {"prefactor_THz": 5.6, "log10_of_the_rate_per_second": {"r²SCAN": 6.0, "HSE06": 5.8, "DD-PBE0": 6.0, "HISS": 6.3, "HSE06, relaxed": 5.8}, "range_in_decades": 0.4}}}], "barriers_of_the_other_hops_that_were_found,_in_r²SCAN_at_the_lower_cutoff_eV": [1.3, 1.79, 1.98, 2.51]}], "note_on_the_runs": "A run of rough relaxations has up to four, with the time of all and the steps of the longest.", "run_times": ["rough r²SCAN relaxations of a search, in our DFT code, 6 runs (169 atoms): 147 to 1,514 s each on 4 vCPUs (AMD EPYC, Intel Xeon).", "rough r²SCAN bands, with their saddles and descents, in our DFT code, 24 runs (169 atoms): 268 to 7,661 s each on 4 vCPUs (AMD EPYC, Intel Xeon).", "r²SCAN saddle search and single point, in our DFT code, 2 runs (169 atoms): 342 to 521 s each on 8 vCPUs (Intel Xeon).", "single points in HSE06, DD-PBE0, HISS, with the search for lower states, in our DFT code, 4 runs (169 atoms): 41 to 64 s each on one H100.", "HSE06 saddle search and single point, in our DFT code, 2 runs (169 atoms): 34 to 56 s each on one H100.", "r²SCAN relaxation and single point, in our DFT code, 2 runs (169 atoms): 406 to 538 s each on 8 vCPUs (Intel Xeon).", "HSE06 relaxation and single point, in our DFT code, 2 runs (169 atoms): 28 to 32 s each on one H100.", "the whole cell's rough r²SCAN force constants, by finite differences, in our DFT code, 3 runs (169 atoms): 225 to 255 s each on one H100."]}